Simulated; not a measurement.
{"property": "nucleation of a metal on a surface: a small cluster", "metal": "Ni", "atoms": 2, "substrate": "Si(100)-(2×1), with one H on each dimer atom", "series": ["Ni clusters on Si(100)-(2×1), with one H on each dimer atom, by the number of atoms", "Clusters of 2 atoms on Si(100)-(2×1), with one H on each dimer atom, by the metal", "Clusters of 2 Ni atoms, by the substrate"], "slab": "The slab was cut from the bulk crystal, with 7 atomic layers and an H-capped back. The lowest 2 layers and their H are held. Its cell has 80 atoms. This is the flat monohydride, whereas a wafer that was last cleaned in HF is rougher and richer in H.", "method": "Plane-wave PAW DFT, with a dipole correction, a 2×2 k-mesh shifted off Γ and 0.03 eV of Gaussian smearing, from which the energies are extrapolated to none. r²SCAN+rVV10 (cutoff 510 eV) chose the structures. PBEsol (510 eV) and rev-vdW-DF2 (510 eV) relaxed those again wherever they give a value, with no wider search. All are on r²SCAN+rVV10's lattice. HSE06+D3(BJ) (510 eV) gives single points on r²SCAN+rVV10's structures. In the DFT code each final energy had a search for lower electronic states with collinear spins, which doesn't try every magnetic order. There is no spin–orbit, zero-point or thermal term, and no vibrations were calculated. The free atom is in each method's lowest state, which needn't be the real atom's.", "search": "The learned potentials PET-MAD-S v1.6.0 and PET-OMat-S v1.0.0 (with D3) and a third one relaxed 430 random, grown and altered starts, and any that split or came within 4.3 Å of its periodic image was dropped. r²SCAN+rVV10 at 450 eV on a 1×1 k-mesh shifted off Γ began to relax 8 of their low structures, and went on with 2, of which 2 had the full settings. A potential also chose some of the relaxations' steps, but every structure here ends on DFT's own forces (at most 0.06 eV/Å, or 0.08 in the other relaxed methods).", "definitions": "On the learned potentials most of this metal's clusters break bonds of this surface, so flat and heaped ones aren't compared. The energies are of the lowest structure that was met by relaxing clusters onto the surface, and include any reaction, so the binding against free atoms is only a lower bound. A positive binding is a gain.", "known_errors": "This method missed our own marks against measurements. In r²SCAN+rVV10, dimers' binding on metals had a median error of 47% (0.09 eV; always guessing the measured median gives 34%), too strong in 6 of 14, with the right sign in 10 of 11 changes over 0.1 eV. Lone atoms' binding, nearly all on metals, had a median error of 26% (0.53 eV; always guessing the measured median gives 15%), too strong in 21 of 26, with the right sign in 48 of 62 changes over 0.1 eV. Whether the flat cluster of six is the lower gave the observed wetting in 50 of 59 pairs, and wrongly said 'wets' in 9 and 'does not wet' in 0, while guessing that metals alone are wetted gets 50. No nitride, silica or passivated face was among these. A search of twice the effort from another seed, on 5 random pairs of this sort, ended over 0.1 eV lower for 3 of 10 structures and as much higher for 1 (by at most 0.6 eV, or 4% of that one's binding against free atoms).", "doubts": ["Some of these results are doubtful; see the notes after them."], "energies_eV": {"binding per atom, against lone adatoms": {"r²SCAN+rVV10": 0.02, "PBEsol": 0.02, "rev-vdW-DF2": 0.01, "HSE06+D3(BJ)": -0.03}, "energy per atom over the bulk metal": {"r²SCAN+rVV10": 0.65, "PBEsol": 0.36, "rev-vdW-DF2": 0.64}, "binding per atom, against free atoms": {"r²SCAN+rVV10": 4.2, "PBEsol": 5.1, "rev-vdW-DF2": 4.23, "HSE06+D3(BJ)": 3.33}}, "agreement_on_the_sign": {"binding per atom, against lone adatoms": "too close to tell, as a value is within 0.04 eV of zero"}, "structures_in_r²SCAN+rVV10": {"surface_cell_ang": [[10.87, 0.0], [0.0, 10.87]], "lowest": {"shape": "a line", "raised_atoms": 0, "distances_between_neighbours_ang": [2.42], "each_atom's_nearest_in_the_slab_ang": ["Si 2.29, Si 2.29, Si 2.30, Si 2.37, Si 2.37, Si 2.56", "Si 2.27, Si 2.27, Si 2.36, Si 2.38, Si 2.44, Si 2.44"], "heights_over_the_clean_slab's_highest_atom_but_H_ang": [-1.5, -2.0], "largest_move_of_a_slab_atom_but_H_ang": 0.11, "bader_charge_e": -0.49, "atoms'_Hirshfeld_moments_muB": [0.0, 0.0], "moment_of_the_cell_muB": 0.0, "highest_filled_and_lowest_empty_level_on_the_mesh_from_the_vacuum_eV": [-4.66, -3.59], "binding_within_the_cluster_lifted_off_and_frozen_eV": 1.84, "binding_of_that_frozen_cluster_to_the_slab_eV": 6.56, "distance_to_its_periodic_image_ang": 9.4, "atoms_from_its_middle_ang": ["Ni -0.84 0.84 0.25", "Ni 0.84 -0.84 -0.25"], "nearest_slab_atoms_ang": ["Si 2.73 0.11 0.57", "Si -0.11 -2.73 0.57", "Si -3.02 0.23 0.53", "Si -0.23 3.02 0.53", "Si -2.05 2.05 1.79", "Si -0.17 0.17 -2.13", "Si -1.54 -1.23 -0.66", "Si 1.23 1.54 -0.66", "Si 1.73 -1.73 1.77", "Si 2.55 -2.55 -2.26", "H -1.72 1.72 3.21", "Si 3.95 -1.19 -0.96", "Si 1.19 -3.95 -0.96", "Si 1.18 -1.18 -3.55"]}}, "states_in_HSE06+D3(BJ)": {"lowest": {"moment_of_the_cell_muB": 0.0, "highest_filled_and_lowest_empty_level_on_the_mesh_from_the_vacuum_eV": [-4.88, -3.38]}, "clean slab": {"band_edges_from_the_vacuum_on_a_2x2_mesh_through_Gamma_eV": [-5.43, -3.59]}}, "lone_adatom": {"binding_against_the_free_atom_eV": {"r²SCAN+rVV10": 4.18, "PBEsol": 5.08, "rev-vdW-DF2": 4.23, "HSE06+D3(BJ)": 3.35}, "in_r²SCAN+rVV10": {"each_atom's_nearest_in_the_slab_ang": ["Si 2.30, Si 2.30, Si 2.33, Si 2.33, Si 2.37, Si 2.39"], "heights_over_the_clean_slab's_highest_atom_but_H_ang": [-1.68], "largest_move_of_a_slab_atom_but_H_ang": 0.06, "bader_charge_e": -0.25, "atoms'_Hirshfeld_moments_muB": [0.0], "moment_of_the_cell_muB": 0.0, "highest_filled_and_lowest_empty_level_on_the_mesh_from_the_vacuum_eV": [-4.85, -3.58]}}, "free_atom's_unpaired_electrons": {"r²SCAN+rVV10": 2.0, "PBEsol": 2.0, "rev-vdW-DF2": 2.0, "HSE06+D3(BJ)": 2.0}, "bulk_metal_cohesive_energy_eV": {"r²SCAN+rVV10": 4.85, "PBEsol": 5.46, "rev-vdW-DF2": 4.88}, "clean_slab_in_r²SCAN+rVV10": {"band_edges_from_the_vacuum_on_a_2x2_mesh_through_Gamma_eV": [-5.19, -3.77]}, "notes_on_the_results": {"doubts": ["The lone adatom lies 1.7 Å below the slab's highest atom but H, and so in the surface or a hollow of it.", "An atom of the lowest cluster lies 2.0 Å below the slab's highest atom but H, and so in the surface or a hollow of it.", "The cluster that the energies use lies wholly beneath the slab's top layer, so they say nothing of how the metal binds to this surface or wets it.", "On the learned potentials, bonds of the slab parted under 100% of the clusters of four that were let down on it. Such structures are many, so a lower one may well have been missed, for the lone adatom too.", "The program questioned the state or energy of the free atom in rev-vdW-DF2 (unconfirmed_state)."]}, "run_times": ["relaxations with a learned potential, and not DFT, 3 runs (81 to 82 atoms): 6 to 15 s each on one shared H100.", "search for a cluster's structures on the learned potential PET-MAD-S v1.6.0, 2 runs (81 to 82 atoms): 312 to 674 s each on 8 vCPUs (AMD EPYC, Intel Xeon).", "search for a cluster's structures on the learned potential PET-OMat-S v1.0.0, 2 runs (81 to 82 atoms): 226 to 544 s each on 8 vCPUs (AMD EPYC, Intel Xeon).", "r²SCAN+rVV10 points of a first look at a cluster, in the DFT code, 11 runs (81 to 82 atoms): 86 to 237 s each on 8 vCPUs (AMD EPYC, AMD EPYC 9755, Intel Xeon).", "r²SCAN+rVV10 points of a first look at a cluster (first steps chosen on PET-MAD-S v1.6.0, corrected to them), in the DFT code, 3 runs (81 to 82 atoms): 135 to 195 s each on 8 vCPUs (AMD EPYC, Intel Xeon).", "r²SCAN+rVV10 points of a first look at a cluster (first steps chosen on PET-OMat-S v1.0.0, corrected to them), in the DFT code (82 atoms): 138 s on 8 vCPUs (Intel Xeon).", "r²SCAN+rVV10 points that relax a cluster, in the DFT code (82 atoms): 43 s on 8 vCPUs (AMD EPYC).", "r²SCAN+rVV10 points that relax a cluster, with the search for lower states, in the DFT code, 2 runs (81 to 82 atoms): 116 to 310 s each on 16 vCPUs (AMD EPYC, Intel Xeon).", "r²SCAN+rVV10 points that relax a cluster, with the search for lower states (first steps chosen on PET-OMat-S v1.0.0, corrected to them), in the DFT code (82 atoms): 172 s on 16 vCPUs (Intel Xeon).", "PBEsol points that relax a cluster, with the search for lower states, in the DFT code, 2 runs (81 to 82 atoms): 139 to 176 s each on 16 vCPUs (AMD EPYC 9755, Intel Xeon).", "rev-vdW-DF2 points that relax a cluster, with the search for lower states, in the DFT code, 2 runs (81 to 82 atoms): 80 to 234 s each on 16 vCPUs (AMD EPYC 9755, Intel Xeon 6975P-C).", "HSE06+D3(BJ) single point of a cluster on its slab, with the search for lower states, in the DFT code, 2 runs (81 to 82 atoms): 927 to 1,114 s each on 32 vCPUs (AMD EPYC 9755, Intel Xeon).", "r²SCAN+rVV10 single points of a cluster lifted off its slab, with the search for lower states, in the DFT code (2 atoms): 331 s on 8 vCPUs (AMD EPYC 9755).", "r²SCAN+rVV10 relaxation of a clean slab (80 atoms): 55 s on 16 vCPUs (AMD EPYC).", "test of whether clusters break a slab's bonds, on the learned potential PET-MAD-S v1.6.0 (84 atoms): 202 s on 4 vCPUs (AMD EPYC).", "test of whether clusters break a slab's bonds, on the learned potential PET-OMat-S v1.0.0 (84 atoms): 158 s on 4 vCPUs (AMD EPYC).", "drawing of a cluster's random starts, 5 runs (81 to 83 atoms): 2 s each on 4 vCPUs (AMD EPYC).", "PBEsol relaxation of a clean slab, 2 runs (80 atoms): 13 to 35 s each on 16 vCPUs (AMD EPYC).", "rev-vdW-DF2 relaxation of a clean slab, 2 runs (80 atoms): 22 to 52 s each on 16 vCPUs (AMD EPYC).", "r²SCAN+rVV10 single point of a clean slab, with the search for lower states, in the DFT code (80 atoms): 62 s on 16 vCPUs (AMD EPYC).", "r²SCAN+rVV10 states of a free atom in the DFT code (1 atoms): 150 s on 8 vCPUs (AMD EPYC).", "r²SCAN+rVV10 relaxation of a bulk metal in the DFT code (1 atoms): 9 s on 8 vCPUs (AMD EPYC).", "r²SCAN+rVV10 single point of a clean slab, for its band edges, in the DFT code (80 atoms): 10 s on one H200.", "PBEsol single point of a clean slab, with the search for lower states, in the DFT code (80 atoms): 42 s on 16 vCPUs (AMD EPYC).", "PBEsol states of a free atom in the DFT code (1 atoms): 27 s on 8 vCPUs (AMD EPYC).", "PBEsol relaxation of a bulk metal in the DFT code (1 atoms): 9 s on 8 vCPUs (AMD EPYC).", "rev-vdW-DF2 single point of a clean slab, with the search for lower states, in the DFT code (80 atoms): 49 s on 16 vCPUs (AMD EPYC).", "rev-vdW-DF2 states of a free atom in the DFT code (1 atoms): 324 s on 8 vCPUs (AMD EPYC).", "rev-vdW-DF2 relaxation of a bulk metal in the DFT code (1 atoms): 10 s on 8 vCPUs (AMD EPYC).", "HSE06+D3(BJ) single point of a clean slab, with the search for lower states, in the DFT code (80 atoms): 26 s on one H200.", "HSE06+D3(BJ) states of a free atom in the DFT code (1 atoms): 253 s on 8 vCPUs (AMD EPYC).", "HSE06+D3(BJ) single point of a clean slab, for its band edges, in the DFT code (80 atoms): 11 s on one H100."]}